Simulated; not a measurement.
{"subject": "Segregation of Re to the Σ7 (21-30)[0001] symmetric tilt boundary of Ru (hcp)", "series": ["Guests at the Σ7 (21-30)[0001] symmetric tilt boundary of Ru (hcp), in which the guest changes", "Re at the grain boundaries of Ru (hcp), in which the boundary changes", "Re at the Σ7 (21-30)[0001] symmetric tilt boundary of hcp metals, in which the host changes"], "method": "Plane-wave PAW r²SCAN, at a cutoff of 450 eV, with no spin–orbit coupling, zero-point energy or entropy. The periodic cell has 108 sites and one guest for every 0.61 nm² of the boundary, 8.3 Å from its images. Its size is fixed, and its second boundary, whose atoms are held, is 12.2 Å away. The learned potential PET-MAD proposed forms at the boundary from 31 starts. r²SCAN relaxed 8 of those forms, mostly the likeliest to be lowest. The perfect crystal, in a cell of 96 sites, was searched likewise. The starts had the guest both on sites and in holes, and an atom that it replaces goes to the perfect crystal. A guest beside a vacancy wasn't tried, and a large one may lie lower there. Relaxations ran to 0.015 eV/Å, looser than the program's default, on 6 k-points with a Gaussian smearing of 0.25 eV. Each energy is a single point on 39 k-points, at a smearing of 0.15 eV, with a search for lower electronic states, extrapolated to no smearing. In those the program solves a few k-points and interpolates to the rest, which isn't its default, and the search's trials take a coarser mesh. The other cells' meshes are about as dense. The other methods are such single points on r²SCAN's lowest structures, scaled to their own volume of Ru: PBEsol (360 eV, lengths × 0.9954) and RPBE (360 eV, lengths × 1.0116). Neighbours are an element's atoms up to 1.25 times as far as its nearest. A segregation energy is a form's energy less that of the guest's lowest form in the perfect crystal, so a negative one means that the boundary binds it. Whether the guest would dissolve or precipitate isn't tested.", "known_errors": "In our tests on 14 cases in metals, twice the area moved the lowest segregation energy by 0.04 eV on average (6% of the mean size, and at most 0.20 eV), and the change in the work of separation by 0.05 eV on average (5% of the mean size, and at most 0.39 eV). Harder searches on other potentials found a form over 0.05 eV lower, in the bulk or at the boundary, in none of 40 random cases, and on the faces in 1 of 40.", "lab_check": "This sort missed its lab check, of segregation energies in metals. Differences between guests' enthalpies in one metal were off by 0.43 eV, or 139% of their measured size. The median of three of our higher-energy boundaries stood for a polycrystal. Ours is the lowest site's energy at 0 K, while a measurement is made hot, and averages over many sites.", "clean_boundary": {"method": "r²SCAN", "crystal": "hcp", "sigma": 7, "disorientation_deg": 21.79, "energy_J_m2": 1.841, "excess_volume_A": 0.29, "work_of_separation_J_m2": 5.22, "roomiest_hole_radius_A": 2.02, "roomiest_hole_radius_in_the_bulk_A": 1.89, "repeat_in_coincidence_cells": 1, "found_by": "A search of 1,330 trials on interatomic potentials, ranked by the learned PET-MAD, varied the grains' slide, the boundary's number of atoms and its repeat, at the crystal's composition. r²SCAN relaxed the lowest candidates, and this is the lowest of those that ended soundly, or the simplest that ties with it."}, "in_the_perfect_crystal": [{"form": "in place of Ru", "r²SCAN": {"site_without_the_guest": {"neighbours": "12 Ru at a mean 2.67 Å", "Voronoi_volume_A3": 13.5}, "guest_to_neighbours_A": {"Ru": [2.64, 2.64, 2.64, 2.64, 2.64, 2.64, 2.71, 2.71, 2.71, 2.71, 2.71, 2.71]}, "guest_Voronoi_volume_A3": 13.5, "largest_move_of_the_host_A": 0.01, "guest_Bader_charge_e": 0.35}}], "at_the_boundary": [{"form": "in place of Ru, 0.8 Å from the plane", "such_places_per_nm2": 3.28, "r²SCAN": {"site_without_the_guest": {"neighbours": "12 Ru at a mean 2.73 Å", "Voronoi_volume_A3": 14.3}, "guest_to_neighbours_A": {"Ru": [2.59, 2.59, 2.65, 2.65, 2.67, 2.71, 2.71, 2.71, 2.83, 2.84, 2.87, 2.91]}, "guest_Voronoi_volume_A3": 14.3, "largest_move_of_the_host_A": 0.08, "guest_Bader_charge_e": 0.31, "segregation_energy_eV": -0.15}}, {"form": "in place of Ru, 2.3 Å from the plane", "such_places_per_nm2": 3.28, "r²SCAN": {"site_without_the_guest": {"neighbours": "11 Ru at a mean 2.68 Å", "Voronoi_volume_A3": 14.2}, "guest_to_neighbours_A": {"Ru": [2.61, 2.62, 2.62, 2.65, 2.66, 2.66, 2.68, 2.69, 2.7, 2.75, 2.86]}, "guest_Voronoi_volume_A3": 14.2, "largest_move_of_the_host_A": 0.03, "guest_Bader_charge_e": 0.36, "segregation_energy_eV": -0.11}}, {"form": "in place of Ru, 2.1 Å from the plane", "such_places_per_nm2": 3.28, "r²SCAN": {"site_without_the_guest": {"neighbours": "12 Ru at a mean 2.69 Å", "Voronoi_volume_A3": 13.6}, "guest_to_neighbours_A": {"Ru": [2.6, 2.61, 2.61, 2.64, 2.64, 2.67, 2.68, 2.68, 2.69, 2.77, 2.81, 2.87]}, "guest_Voronoi_volume_A3": 13.7, "largest_move_of_the_host_A": 0.07, "guest_Bader_charge_e": 0.35, "segregation_energy_eV": -0.08}}, {"form": "in place of Ru, 1.8 Å from the plane (the tightest site)", "such_places_per_nm2": 3.28, "r²SCAN": {"site_without_the_guest": {"neighbours": "11 Ru at a mean 2.64 Å", "Voronoi_volume_A3": 13.3}, "guest_to_neighbours_A": {"Ru": [2.39, 2.56, 2.58, 2.58, 2.6, 2.6, 2.68, 2.68, 2.74, 2.75, 2.88]}, "guest_Voronoi_volume_A3": 13.4, "largest_move_of_the_host_A": 0.02, "guest_Bader_charge_e": 0.37, "segregation_energy_eV": -0.08}}, {"form": "in place of Ru, 3.6 Å from the plane", "such_places_per_nm2": 3.28, "r²SCAN": {"site_without_the_guest": {"neighbours": "12 Ru at a mean 2.68 Å", "Voronoi_volume_A3": 13.6}, "guest_to_neighbours_A": {"Ru": [2.6, 2.64, 2.64, 2.64, 2.64, 2.66, 2.66, 2.71, 2.72, 2.74, 2.74, 2.82]}, "guest_Voronoi_volume_A3": 13.7, "largest_move_of_the_host_A": 0.02, "guest_Bader_charge_e": 0.36, "segregation_energy_eV": -0.08}}, {"form": "in place of Ru, 0.6 Å from the plane", "such_places_per_nm2": 3.28, "r²SCAN": {"site_without_the_guest": {"neighbours": "11 Ru at a mean 2.63 Å", "Voronoi_volume_A3": 13.4}, "guest_to_neighbours_A": {"Ru": [2.56, 2.61, 2.61, 2.61, 2.66, 2.66, 2.66, 2.66, 2.66, 2.66, 2.67]}, "guest_Voronoi_volume_A3": 13.4, "largest_move_of_the_host_A": 0.08, "guest_Bader_charge_e": 0.34, "segregation_energy_eV": -0.06}}, {"form": "in place of Ru, 1.0 Å from the plane (the roomiest site)", "such_places_per_nm2": 3.28, "r²SCAN": {"site_without_the_guest": {"neighbours": "13 Ru at a mean 2.87 Å", "Voronoi_volume_A3": 16.5}, "guest_to_neighbours_A": {"Ru": [2.63, 2.68, 2.69, 2.69, 2.76, 2.76, 2.86, 2.87, 3.01, 3.07, 3.07, 3.08, 3.08]}, "guest_Voronoi_volume_A3": 16.3, "largest_move_of_the_host_A": 0.03, "guest_Bader_charge_e": 0.29, "segregation_energy_eV": 0.13}}], "lowest_form": {"segregation_energy_eV": {"r²SCAN": -0.15, "PBEsol": -0.17, "RPBE": -0.13}, "agreement": "The methods agree on the sign. In r²SCAN, PBEsol and RPBE the boundary binds the guest. They span 0.04 eV, or 24% of the largest."}, "structure": {"about": "The lowest form at the boundary, relaxed in r²SCAN, in Å, from the guest outwards. The boundary is normal to z.", "cell": [[4.262, 7.154, 0.0], [-4.262, 7.154, 0.0], [0.0, 0.0, 24.483]], "atoms": "Re 0.00 0.00 0.00; Ru -2.14 -1.45 -0.25; Ru 2.14 -1.45 -0.25; Ru -2.13 0.70 1.40; Ru 2.13 0.70 1.40; Ru 0.00 2.29 1.36; Ru -2.12 1.09 -1.28; Ru 2.13 1.09 -1.28; Ru 0.00 -1.96 -1.88; Ru 0.00 0.60 -2.76; Ru 0.00 -2.26 1.72; Ru 0.00 0.17 2.87; Ru 0.00 2.67 -1.17; Ru -2.13 -0.92 -3.04; Ru 2.13 -0.92 -3.04; Ru 2.14 3.33 0.19; Ru -2.14 3.33 0.19; Ru 2.13 -1.30 3.13; Ru -2.13 -1.30 3.13; Ru 0.00 -4.49 -1.17; Ru -2.13 -3.48 -2.33; Ru 2.13 -3.48 -2.33; Ru -2.13 3.32 2.58; Ru 2.13 3.32 2.58; Ru 0.00 -1.45 -4.52; Ru 2.13 1.21 4.10; Ru -2.13 1.21 4.10; Ru 0.00 2.75 3.94; Ru 2.13 1.62 -3.99; Ru -2.13 1.62 -3.99; Ru 0.00 3.15 -3.77; Ru 0.00 -1.86 4.63; Ru 0.00 -4.86 1.37; Ru 0.00 4.88 1.78; Ru 0.00 -4.01 -3.77; Ru 0.00 5.20 -1.89; Ru 0.00 1.09 -5.46; Ru 0.00 0.70 5.58; Ru 0.00 -4.40 3.94; Ru -2.13 -0.44 -5.70; Ru 2.13 -0.44 -5.70; Ru 2.13 -2.98 -4.92; Ru -2.13 -2.98 -4.92; Ru -2.13 -0.84 5.83; Ru 2.13 -0.84 5.83; Ru -2.13 -3.37 5.09; Ru 2.13 -3.37 5.09; Ru 0.00 5.30 4.63; Ru 0.00 -6.55 -2.77; Ru 0.00 -7.13 0.00; Ru 0.00 -0.96 -7.15; Ru 0.00 5.70 -4.52; Ru 0.00 -3.49 -6.41; Ru -2.13 2.12 -6.67; Ru 2.13 2.12 -6.67; Ru 0.00 3.27 6.54; Ru -2.13 1.73 6.79; Ru 2.13 1.73 6.79; Ru 0.00 3.67 -6.41; Ru 0.00 -1.36 7.32; Ru 0.00 -6.98 2.87; Ru 0.00 -3.89 6.55; Ru 0.00 -6.06 -5.45; Ru -2.13 -2.48 -7.61; Ru 2.13 -2.48 -7.61; Ru 0.00 1.61 -8.14; Ru 0.00 1.20 8.25; Ru -2.13 -2.88 7.73; Ru 2.13 -2.88 7.73; Ru 0.00 -6.45 5.58; Ru 2.13 0.07 -8.31; Ru -2.13 0.07 -8.31; Ru -2.13 -0.33 8.47; Ru 2.13 -0.33 8.47; Ru 0.00 5.80 7.32; Ru 0.00 6.20 -7.15; Ru 0.00 -3.02 -9.10; Ru 0.00 -0.48 -9.67; Ru 0.00 -3.41 9.20; Ru 0.00 -5.54 -8.14; Ru 0.00 3.75 9.20; Ru 0.00 -0.85 9.91; Ru -2.13 2.22 9.48; Ru 2.13 2.22 9.48; Ru -2.13 2.64 -9.37; Ru 2.13 2.64 -9.37; Ru 0.00 4.13 -9.10; Ru 0.00 -5.95 8.25; Ru -2.13 -2.36 10.36; Ru 2.13 -2.36 10.36; Ru 2.13 -2.04 -10.45; Ru -2.13 -2.04 -10.45; Ru 0.00 2.14 -10.85; Ru 0.00 1.73 10.96; Ru -2.13 0.54 -10.88; Ru 2.13 0.54 -10.88; Ru -2.13 0.16 11.07; Ru 2.13 0.16 11.07; Ru 0.00 6.31 9.91; Ru 0.00 6.67 -9.67; Ru 0.00 -5.01 -10.85; Ru 0.00 -0.51 -12.05; Ru 0.00 -5.42 10.96; Ru 0.00 -2.88 11.99; Ru 0.00 4.28 11.99; Ru -2.13 2.82 12.24; Ru 2.13 2.82 12.24; Ru 0.00 6.64 -12.05"}, "run_times": ["relaxations with the learned potential PET-MAD, which propose the guest's sites, 2 runs (96 to 108 atoms): 91 to 116 s each on 16 vCPUs (AMD EPYC, Intel Xeon).", "r²SCAN relaxation, 14 runs (96 to 108 atoms): 79 to 969 s each on 8 vCPUs (AMD EPYC, AMD EPYC 9755, Intel Xeon).", "r²SCAN single point, with a search for lower electronic states, in the DFT code, 2 runs (96 atoms): 659 to 2,669 s each on 8 vCPUs (AMD EPYC, Intel Xeon).", "PBEsol stresses of the perfect crystal, for its lattice, in the DFT code (2 atoms): 13 s on 16 vCPUs (AMD EPYC).", "PBEsol single point, with a search for lower electronic states, in the DFT code, 4 runs (96 to 108 atoms): 295 to 776 s each on 8 vCPUs (AMD EPYC, Intel Xeon).", "RPBE stresses of the perfect crystal, for its lattice, in the DFT code (2 atoms): 13 s on 16 vCPUs (AMD EPYC).", "RPBE single point, with a search for lower electronic states, in the DFT code, 4 runs (96 to 108 atoms): 255 to 599 s each on 8 vCPUs (AMD EPYC, AMD EPYC 9755).", "r²SCAN single point, with a search for lower electronic states, in the DFT code (108 atoms): 38 s on one H200.", "r²SCAN single point, with a search for lower electronic states, in the DFT code, 7 runs (108 atoms): 534 to 1,055 s each on 16 vCPUs (AMD EPYC, Intel Xeon)."]}